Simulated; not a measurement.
{"material": "P-62m TaN(10-10) on C2/m Sb₂AsS₂(20-1)", "family": "metals on semiconductors and insulators", "design": {"substrate": "Sb2AsS2", "film": "TaN", "fit": 1}, "method": "One abrupt interface between two stoichiometric slabs in vacuum, at 0 K, with the film strained to the substrate. Indices are on the axes of each space group's standard setting. Each crystal was relaxed beforehand in r²SCAN+rVV10 in VASP. The learned potential PET-MAD ranked its faces and endings, and with D3 chose the arrangement, and but for magnetic metals and some other magnets set the film's thinning and inner displacements and each slab's far face, which DFT holds as they are. r²SCAN+rVV10 in our DFT code (PAW, 480 eV, dipole correction) relaxed up to 6 Å on each side of the interface, and the same atoms of each slab alone, for up to three pairs of endings. The values are those of the pair with the highest work of separation less the cost of its two cuts, which is the potential's less what the bare slabs gain in DFT. Band edges are those of the unstrained bulk crystals in HSE06, plus any spin–orbit shift from r²SCAN in VASP, lined up by the atoms' potentials in each slab's middle, and followed to the interface along any field there.", "check_against_measurements": {"summary": "The barriers were compared with published measurements on 249 pairs, whatever face was measured and with a pair's two barriers related by its measured gap, and were 0.45 eV off for electrons and 0.53 for holes (root mean square), with the largest misses on wide gaps. Their differences between two substrates under one metal beat predicting none, though for electrons only narrowly without the gaps of over 5 eV, but those between two metals on one substrate didn't: they were 0.44 eV off against 0.38, though 70% of those measured at 0.2 eV or more had the right sign. The works were compared with those of 62 pairs, mostly from liquid drops on ceramics or glass and then raised by 28% (the median by which the solid metals' calculated surface energies exceed their liquids' measured surface tensions), and were 0.76 J/m² too high on average, most of all on nitrides, SiC and diamond, and their differences were worse than predicting none (1.04 against 0.54 J/m²). The dipole is unchecked. Where two metals' barriers were calculated to differ by 0.65 eV or more, the measured difference was typically a third of that, so a ranking of metals is the calculation's, and may not hold in real contacts. The 25 electron barriers that were calculated at 0.6 eV or less, with 1.5 eV or more for holes, were 0.5 eV too low on average. About a fifth of the library was added after this comparison: most of its magnets, ordered alloys and semimetals, every crystal of over 24 atoms, and those with Pr, Nd or a noble gas. Eleven electron barriers with those metals, seven of them Cr's, were then 0.77 eV off, or 0.43 without Cr on BN, which was 2.2 eV too low. Three more were stopped unfinished.", "properties": {"electron barrier": {"bar": "missed, with an error in a change of substrate of 0.63 eV, against a bar of 0.40 and 1.31 for predicting no change", "least_change_taken_as_resolved": "0.65 eV"}, "hole barrier": {"bar": "missed, with an error in a change of substrate of 0.80 eV, against a bar of 0.40 and 1.71 for predicting no change", "least_change_taken_as_resolved": "0.8 eV"}}, "failed": {"a barrier's change between two metals on one substrate": "an error of 0.44 eV, against a bar of 0.40 and 0.38 for predicting no change", "work of separation": "an error in a change of 1.04 J/m², against a bar of 0.45 and 0.54 for predicting no change"}}, "known_limit": "Against measurements of liquid metals on crystals with a gap, this method's works of separation did worse than predicting no change. They are those of ideal, clean faces, and can be many times the measured ones, above all on diamond, SiC and nitrides. Our DFT code often warns that a k-mesh, which is shifted off Γ, lacks the crystal's symmetry. For 107 bulk crystals with that warning, the HSE06 gaps were within 0.1 eV of VASP's. Its effect on the slabs is untested.", "warnings": ["Nothing tests how far the two crystals would react in time, or whether this interface could be grown. Other faces, endings or oxygen contents can give very different values."], "caution": "Some of these results are doubtful; see the notes after them.", "substrate": {"formula": "Sb2AsS2", "space_group": "C2/m", "lattice_lengths_A": [10.871, 3.943, 12.561], "face": "(20-1)", "cells_in_the_ending": 1, "outer_planes_before_relaxing": "Sb₂AsS, S at 0.5 Å, SbAsS₂ at 2.6 Å, Sb at 2.9 Å", "on_the_relaxed_bare_face": "each element's outermost atom lies at a depth of 0.0 Å for Sb, 0.2 Å for S and 0.2 Å for As", "hse06_gap_eV": 0.61, "r2scan_rvv10_gap_without_spin_orbit_coupling_eV": 0.35, "spin_orbit_coupling_included": true, "bare_ionisation_energy_eV": 4.52, "bare_electron_affinity_eV": 3.92}, "film": {"formula": "TaN", "space_group": "P-62m", "lattice_lengths_A": [5.193, 5.193, 2.905], "face": "(10-10)", "cells_in_the_ending": 1, "outer_planes_before_relaxing": "TaN, TaN at 1.6 Å, TaN at 2.9 Å", "on_the_relaxed_bare_face": "each element's outermost atom lies at a depth of 0.0 Å for Ta and 0.1 Å for N", "note": "The lattice lengths are the unstrained crystal's, and the bare levels the strained film's.", "bare_work_function_eV": 3.7}, "fit": "6 cells of TaN(10-10) on 2 of Sb₂AsS₂(20-1), with [1-21-6] along [010], in 90.2 Å² and 208 atoms; the film is strained by +3.0% and −3.2% in the plane and +0.7% along its normal", "values": {"electron_barrier_eV": 0.47, "hole_barrier_eV": 0.14, "work_of_separation_J_per_m2": 2.05, "shortest_distance_across_A": 2.37, "interface_dipole_eV": -0.69}, "standard_errors": {"electron_barrier_eV": 0.2, "hole_barrier_eV": 0.2, "interface_dipole_eV": 0.2}, "definitions": {"electron_barrier_eV": "The substrate's conduction edge less the Fermi level.", "hole_barrier_eV": "The Fermi level less the substrate's valence edge.", "work_of_separation_J_per_m2": "The energy to part the interface into two relaxed slabs, with the film still strained.", "shortest_distance_across_A": "The shortest distance between an atom of the substrate and one of the film.", "interface_dipole_eV": "How far joining raises the film's levels against the substrate's, from where a common vacuum level puts them.", "standard_errors": "Rough allowances for tied endings, a field in a slab, charge in r²SCAN's bands or a semimetal's gap on the k-mesh. They aren't statistical, and leave out the method's own error."}, "search": ["the learned potential PET-MAD, with D3's dispersion, relaxed 48 placings of 3 pairs of endings, and has a work of separation of 2.05 J/m² for this one", "Sb₂AsS₂ ends, before relaxing and in one cell of its face, in Sb₂AsS, S at 0.5 Å, SbAsS₂ at 2.6 Å, Sb at 2.9 Å", "TaN ends, before relaxing and in one cell of its face, in TaN, TaN at 1.6 Å, TaN at 2.9 Å"], "other_endings": ["in the same DFT with TaN ending in TaN, TaN at 1.4 Å, TaN at 3.0 Å, which ranks 0.28 J/m² behind: electron barrier 0.22 eV, hole barrier 0.39 eV, dipole +0.29 eV and work of separation 1.70 J/m², with a bare work function of 4.42 eV for TaN and Ta–S nearest across (its joined cell's furthest atom, of As, moved 1.31 Å; less sure, for a rearranged joined cell)", "in the same DFT with TaN ending in TaN, TaN at 1.8 Å, which ranks 0.86 J/m² behind: electron barrier 0.10 eV, hole barrier 0.50 eV, dipole +0.52 eV and work of separation 1.10 J/m², with a bare work function of 4.54 eV for TaN and Ta–S nearest across (its joined cell's furthest atom, of S, moved 1.67 Å; less sure, for charge in r²SCAN's own bands, a rearranged joined cell and the start of a reaction or of mixing)"], "bonding": "shortest distance across 2.37 Å (Ta–S, the film's atom first); contacts within 1.17 times their covalent radii and 0.7 Å of both atoms' shortest: Ta–S 6.7 per nm² at 2.37–2.42 Å, Ta–As 2.2 per nm² at 2.81–2.86 Å, Ta–Sb 2.2 per nm² at 2.93–3.03 Å", "structure": {"cell_A": [[-7.887, 0.0, 0.0], [-1.972, -11.437, 0.0], [0.0, 0.0, 53.76]], "symbols": "Sb S As Sb S S Sb As S Sb Sb S As Sb S S Sb As S Sb Sb S As Sb S S Sb As S Sb Sb S As Sb S S Sb As S Sb Sb S As Sb S S Sb As S Sb Sb S As Sb S S Sb As S Sb Sb S As Sb S S Sb As S Sb Sb S As Sb S S Sb As S Sb Sb S As Sb S S Sb As S Sb Sb S As Sb S S Sb As S Sb Ta N N Ta Ta N Ta N N Ta Ta N Ta N N Ta Ta N Ta N N Ta Ta N Ta N N Ta Ta N Ta N N Ta Ta N Ta N N Ta Ta N Ta N N Ta Ta N Ta N N Ta Ta N Ta N N Ta Ta N Ta N N Ta Ta N Ta N N Ta Ta N Ta N N Ta Ta N Ta N N Ta Ta N Ta N N Ta Ta N Ta N N Ta Ta N Ta N N Ta Ta N Ta N N Ta Ta N", "substrate_atoms": 100, "positions_from_the_learned_potential_A": [[-3.95, -8.2, 6.99], [-5.92, -11.09, 7.17], [-5.92, -6.39, 7.19], [-5.91, -1.64, 7.19], [-3.94, -3.49, 7.43], [-3.94, -8.93, 9.35], [-5.92, -10.78, 9.58], [-5.92, -6.03, 9.59], [-5.91, -1.34, 9.61], [-3.95, -4.21, 9.81], [-5.92, -8.1, 12.37], [-3.94, -11.0, 12.6], [-3.94, -6.28, 12.62], [-3.94, -1.57, 12.62], [-5.92, -3.41, 12.88], [-5.92, -8.81, 14.76], [-3.94, -10.66, 15.02], [-3.94, -5.95, 15.03], [-3.94, -1.23, 15.04], [-5.92, -4.12, 15.28], [-3.94, -7.99, 17.8], [-5.92, -10.88, 18.04], [-5.92, -6.17, 18.05], [-5.92, -1.45, 18.06], [-3.94, -3.3, 18.32], [-3.94, -8.7, 20.2], [-5.92, -10.55, 20.46], [-5.92, -5.83, 20.47], [-5.92, -1.12, 20.48], [-3.94, -4.01, 20.72], [-5.92, -7.88, 23.23], [-3.94, -10.77, 23.47], [-3.94, -6.05, 23.48], [-3.94, -1.34, 23.49], [-5.92, -3.19, 23.75], [-5.92, -8.59, 25.63], [-3.94, -10.43, 25.89], [-3.94, -5.72, 25.9], [-3.94, -1.0, 25.91], [-5.92, -3.9, 26.15], [-4.04, -7.69, 28.72], [-3.82, -11.29, 28.98], [-6.04, -6.09, 29.25], [-5.88, -1.74, 28.77], [-4.16, -3.33, 29.55], [-3.5, -7.77, 32.93], [-4.24, -9.66, 30.89], [-5.89, -5.81, 32.46], [-6.6, -11.28, 33.09], [-4.07, -3.87, 32.02], [-7.89, -8.2, 6.99], [-1.97, -11.09, 7.17], [-1.98, -6.39, 7.19], [-1.97, -1.64, 7.19], [-7.89, -3.49, 7.43], [-7.89, -8.93, 9.35], [-1.97, -10.78, 9.58], [-1.98, -6.03, 9.59], [-1.97, -1.34, 9.61], [-7.89, -4.21, 9.81], [-1.97, -8.1, 12.37], [-7.89, -11.0, 12.6], [-7.89, -6.28, 12.62], [-7.89, -1.57, 12.62], [-1.97, -3.41, 12.88], [-1.97, -8.81, 14.76], [-7.89, -10.66, 15.02], [-7.89, -5.95, 15.03], [-7.89, -1.23, 15.04], [-1.97, -4.12, 15.28], [-7.89, -7.99, 17.8], [-1.97, -10.88, 18.04], [-1.97, -6.17, 18.05], [-1.97, -1.45, 18.06], [-7.89, -3.3, 18.32], [-7.89, -8.7, 20.2], [-1.97, -10.55, 20.46], [-1.97, -5.83, 20.47], [-1.97, -1.12, 20.48], [-7.89, -4.01, 20.72], [-1.97, -7.88, 23.23], [-7.89, -10.77, 23.47], [-7.89, -6.05, 23.48], [-7.89, -1.34, 23.49], [-1.97, -3.19, 23.75], [-1.97, -8.59, 25.63], [-7.89, -10.43, 25.89], [-7.89, -5.72, 25.9], [-7.89, -1.0, 25.91], [-1.97, -3.9, 26.15], [-7.98, -7.82, 28.95], [-6.84, -0.91, 31.05], [-2.01, -5.93, 29.15], [-1.25, -1.78, 30.34], [-7.88, -3.15, 28.73], [-7.81, -8.43, 31.39], [-9.47, -10.01, 32.12], [-2.04, -5.67, 31.6], [-2.02, -1.57, 33.4], [-7.91, -4.04, 32.33], [-2.85, -2.43, 46.73], [-4.91, -2.56, 46.77], [-6.54, -4.42, 45.81], [-4.39, -4.21, 45.46], [-3.85, -1.3, 43.93], [-5.16, -2.82, 43.96], [-4.35, -4.17, 42.44], [-6.5, -4.39, 42.15], [-4.86, -2.48, 41.21], [-5.99, -6.07, 40.92], [-5.49, -3.2, 39.42], [-6.8, -4.71, 39.41], [-2.72, -2.28, 37.89], [-4.87, -2.5, 37.64], [-6.54, -4.43, 36.63], [-4.35, -4.18, 36.35], [-3.96, -1.34, 34.79], [-5.15, -2.82, 34.98], [-5.15, -0.52, 46.73], [-7.21, -0.65, 46.77], [-0.96, -2.52, 45.81], [-6.69, -2.3, 45.46], [-8.12, -10.83, 43.93], [-7.46, -0.92, 43.96], [-6.65, -2.27, 42.44], [-0.92, -2.48, 42.15], [-7.16, -0.57, 41.21], [-8.29, -4.16, 40.92], [-7.79, -1.3, 39.42], [-1.21, -2.81, 39.4], [-5.01, -0.37, 37.89], [-7.17, -0.59, 37.66], [-0.96, -2.51, 36.58], [-6.64, -2.26, 36.34], [-8.18, -10.81, 34.79], [-7.37, -0.83, 35.03], [-8.44, -4.34, 46.73], [-2.61, -4.46, 46.77], [-4.24, -6.33, 45.81], [-2.09, -6.12, 45.46], [-1.55, -3.2, 43.93], [-2.86, -4.73, 43.96], [-2.05, -6.08, 42.44], [-4.2, -6.29, 42.15], [-2.56, -4.39, 41.21], [-3.69, -7.97, 40.92], [-3.19, -5.1, 39.42], [-4.5, -6.61, 39.41], [-8.31, -4.18, 37.89], [-2.58, -4.4, 37.65], [-4.24, -6.35, 36.6], [-2.04, -6.08, 36.37], [-1.49, -3.39, 34.83], [-2.86, -4.72, 34.97], [-3.84, -8.15, 46.73], [-5.9, -8.28, 46.77], [-7.53, -10.14, 45.81], [-5.37, -9.93, 45.46], [-4.83, -7.02, 43.93], [-6.15, -8.54, 43.96], [-5.34, -9.89, 42.44], [-7.49, -10.11, 42.15], [-5.85, -8.2, 41.21], [-5.0, -0.35, 40.92], [-6.48, -8.93, 39.43], [-7.78, -10.44, 39.4], [-3.71, -7.99, 37.93], [-5.86, -8.21, 37.68], [-7.51, -10.15, 36.6], [-5.3, -9.83, 36.37], [-4.89, -7.01, 34.76], [-6.09, -8.45, 35.04], [-6.14, -6.24, 46.73], [-8.2, -6.37, 46.77], [-1.94, -8.24, 45.81], [-7.67, -8.02, 45.46], [-7.13, -5.11, 43.93], [-8.45, -6.64, 43.96], [-7.64, -7.98, 42.44], [-1.9, -8.2, 42.15], [-8.15, -6.29, 41.21], [-9.28, -9.88, 40.92], [-8.78, -7.02, 39.43], [-2.19, -8.53, 39.42], [-6.01, -6.09, 37.91], [-8.16, -6.31, 37.66], [-1.95, -8.22, 36.66], [-7.64, -7.98, 36.37], [-7.2, -5.22, 34.87], [-8.46, -6.67, 35.0], [-9.43, -10.05, 46.73], [-3.6, -10.18, 46.77], [-3.26, -0.61, 45.81], [-1.1, -0.4, 45.46], [-2.53, -8.92, 43.93], [-3.85, -10.45, 43.96], [-1.06, -0.36, 42.44], [-3.22, -0.57, 42.15], [-3.54, -10.1, 41.21], [-2.7, -2.26, 40.92], [-4.18, -10.84, 39.43], [-3.51, -0.91, 39.39], [-9.29, -9.9, 37.93], [-3.55, -10.12, 37.68], [-3.24, -0.61, 36.55], [-1.02, -0.31, 36.36], [-2.52, -8.88, 34.82], [-3.74, -10.28, 35.07]], "relaxed_positions_A": [[-3.95, -8.2, 6.99], [-5.92, -11.09, 7.17], [-5.92, -6.39, 7.19], [-5.91, -1.64, 7.19], [-3.94, -3.49, 7.43], [-3.94, -8.93, 9.35], [-5.92, -10.78, 9.58], [-5.92, -6.03, 9.59], [-5.91, -1.34, 9.61], [-3.95, -4.21, 9.81], [-5.92, -8.1, 12.37], [-3.94, -11.0, 12.6], [-3.94, -6.28, 12.62], [-3.94, -1.57, 12.62], [-5.92, -3.41, 12.88], [-5.92, -8.81, 14.76], [-3.94, -10.66, 15.02], [-3.94, -5.95, 15.03], [-3.94, -1.23, 15.04], [-5.92, -4.12, 15.28], [-3.94, -7.99, 17.8], [-5.92, -10.88, 18.04], [-5.92, -6.17, 18.05], [-5.92, -1.45, 18.06], [-3.94, -3.3, 18.32], [-3.94, -8.7, 20.2], [-5.92, -10.55, 20.46], [-5.92, -5.83, 20.47], [-5.92, -1.12, 20.48], [-3.94, -4.01, 20.72], [-5.92, -7.88, 23.23], [-3.94, -10.77, 23.47], [-3.94, -6.05, 23.48], [-3.94, -1.34, 23.49], [-5.92, -3.19, 23.75], [-5.92, -8.59, 25.63], [-3.94, -10.43, 25.89], [-3.94, -5.72, 25.9], [-3.94, -1.0, 25.91], [-5.92, -3.9, 26.15], [-4.04, -7.7, 28.69], [-3.8, -11.32, 28.93], [-6.04, -6.11, 29.21], [-5.96, -1.79, 28.75], [-4.2, -3.29, 29.59], [-3.52, -7.83, 32.98], [-4.24, -9.71, 30.84], [-5.95, -5.85, 32.46], [-6.61, -11.33, 33.11], [-4.09, -3.94, 32.03], [-7.89, -8.2, 6.99], [-1.97, -11.09, 7.17], [-1.98, -6.39, 7.19], [-1.97, -1.64, 7.19], [-7.89, -3.49, 7.43], [-7.89, -8.93, 9.35], [-1.97, -10.78, 9.58], [-1.98, -6.03, 9.59], [-1.97, -1.34, 9.61], [-7.89, -4.21, 9.81], [-1.97, -8.1, 12.37], [-7.89, -11.0, 12.6], [-7.89, -6.28, 12.62], [-7.89, -1.57, 12.62], [-1.97, -3.41, 12.88], [-1.97, -8.81, 14.76], [-7.89, -10.66, 15.02], [-7.89, -5.95, 15.03], [-7.89, -1.23, 15.04], [-1.97, -4.12, 15.28], [-7.89, -7.99, 17.8], [-1.97, -10.88, 18.04], [-1.97, -6.17, 18.05], [-1.97, -1.45, 18.06], [-7.89, -3.3, 18.32], [-7.89, -8.7, 20.2], [-1.97, -10.55, 20.46], [-1.97, -5.83, 20.47], [-1.97, -1.12, 20.48], [-7.89, -4.01, 20.72], [-1.97, -7.88, 23.23], [-7.89, -10.77, 23.47], [-7.89, -6.05, 23.48], [-7.89, -1.34, 23.49], [-1.97, -3.19, 23.75], [-1.97, -8.59, 25.63], [-7.89, -10.43, 25.89], [-7.89, -5.72, 25.9], [-7.89, -1.0, 25.91], [-1.97, -3.9, 26.15], [-8.01, -7.82, 28.91], [-6.95, -0.93, 31.1], [-2.04, -5.93, 29.17], [-1.36, -1.8, 30.36], [-7.94, -3.21, 28.8], [-7.75, -8.54, 31.3], [-9.48, -10.05, 32.01], [-2.04, -5.71, 31.63], [-1.97, -1.54, 33.46], [-7.9, -4.03, 32.33], [-2.83, -2.44, 46.71], [-4.9, -2.57, 46.74], [-6.52, -4.44, 45.78], [-4.37, -4.22, 45.43], [-3.83, -1.31, 43.9], [-5.14, -2.83, 43.94], [-4.33, -4.18, 42.42], [-6.48, -4.4, 42.13], [-4.84, -2.49, 41.18], [-5.97, -6.08, 40.9], [-5.47, -3.22, 39.4], [-6.79, -4.73, 39.4], [-2.7, -2.28, 37.87], [-4.84, -2.5, 37.64], [-6.51, -4.43, 36.64], [-4.33, -4.18, 36.34], [-3.94, -1.39, 34.83], [-5.17, -2.87, 34.97], [-5.13, -0.54, 46.71], [-7.2, -0.66, 46.74], [-0.94, -2.53, 45.78], [-6.67, -2.32, 45.43], [-8.1, -10.84, 43.9], [-7.44, -0.93, 43.94], [-6.63, -2.28, 42.42], [-0.9, -2.49, 42.13], [-7.14, -0.59, 41.18], [-8.27, -4.17, 40.9], [-7.78, -1.32, 39.41], [-1.2, -2.83, 39.39], [-4.99, -0.38, 37.87], [-7.14, -0.6, 37.65], [-0.92, -2.52, 36.6], [-6.61, -2.27, 36.34], [-8.16, -10.84, 34.83], [-7.37, -0.87, 35.02], [-8.42, -4.35, 46.71], [-2.6, -4.48, 46.74], [-4.22, -6.34, 45.78], [-2.07, -6.13, 45.43], [-1.53, -3.22, 43.9], [-2.84, -4.74, 43.94], [-2.03, -6.09, 42.42], [-4.18, -6.31, 42.13], [-2.54, -4.4, 41.18], [-3.67, -7.99, 40.9], [-3.17, -5.13, 39.4], [-4.48, -6.64, 39.4], [-8.28, -4.19, 37.88], [-2.55, -4.4, 37.63], [-4.22, -6.33, 36.62], [-2.04, -6.1, 36.37], [-1.53, -3.4, 34.88], [-2.87, -4.78, 34.95], [-3.82, -8.16, 46.71], [-5.88, -8.29, 46.74], [-7.51, -10.15, 45.78], [-5.35, -9.94, 45.43], [-4.81, -7.03, 43.9], [-6.13, -8.55, 43.94], [-5.32, -9.9, 42.42], [-7.47, -10.12, 42.13], [-5.83, -8.21, 41.18], [-4.99, -0.36, 40.9], [-6.46, -8.95, 39.41], [-7.77, -10.46, 39.4], [-3.69, -8.01, 37.91], [-5.83, -8.22, 37.67], [-7.48, -10.13, 36.62], [-5.27, -9.84, 36.35], [-4.89, -7.06, 34.82], [-6.09, -8.52, 35.02], [-6.12, -6.25, 46.71], [-8.18, -6.38, 46.74], [-1.92, -8.25, 45.78], [-7.66, -8.03, 45.43], [-7.11, -5.12, 43.9], [-8.43, -6.65, 43.94], [-7.62, -8.0, 42.42], [-1.88, -8.21, 42.13], [-8.13, -6.3, 41.18], [-9.26, -9.89, 40.9], [-8.77, -7.04, 39.41], [-2.19, -8.55, 39.41], [-5.99, -6.1, 37.9], [-8.14, -6.31, 37.66], [-1.91, -8.23, 36.66], [-7.61, -7.98, 36.36], [-7.19, -5.25, 34.9], [-8.47, -6.69, 34.99], [-9.41, -10.07, 46.71], [-3.58, -10.2, 46.74], [-3.24, -0.62, 45.78], [-1.08, -0.41, 45.43], [-2.51, -8.93, 43.9], [-3.83, -10.46, 43.94], [-1.04, -0.37, 42.42], [-3.2, -0.59, 42.13], [-3.53, -10.12, 41.18], [-2.69, -2.27, 40.9], [-4.16, -10.86, 39.41], [-3.51, -0.93, 39.39], [-9.27, -9.92, 37.91], [-3.52, -10.14, 37.67], [-3.23, -0.6, 36.57], [-1.0, -0.33, 36.32], [-2.51, -8.93, 34.85], [-3.76, -10.35, 35.04]], "largest_force_eV_per_A": 0.044}, "notes_on_the_results": {"warnings": ["The Fermi level has reached r²SCAN's own valence band, whose carriers hold it back, so the barriers are less sure. The edges are read just behind the relaxed atoms.", "The joined cell has rearranged, moving an atom of S in Sb₂AsS₂ by 2.9 Å, and another search could end elsewhere.", "The crystals have begun to react or mix, and the values include that. These atoms have lost at least half of their shortest bonds to their own crystal, and are bonded to the other: 2 S of Sb₂AsS₂ (from Sb to Ta)."]}, "run_times": ["structure search with the learned potential PET-MAD and D3 (208 atoms): 713 s on 16 vCPUs (AMD EPYC).", "r²SCAN+rVV10 potentials and edges of a bulk crystal in our DFT code (10 atoms): 7 s on 16 vCPUs (AMD EPYC).", "HSE06 band edges of a bulk crystal in our DFT code (10 atoms): 13 s on 16 vCPUs (AMD EPYC).", "r²SCAN+rVV10 relaxation of a slab in our DFT code, 8 runs (100 to 208 atoms): 80 to 2,653 s each on 16 vCPUs (AMD EPYC, Intel Xeon).", "r²SCAN+rVV10 single point of a slab in our DFT code, 3 runs (208 atoms): 361 to 448 s each on 60 vCPUs (Intel Xeon).", "r²SCAN+rVV10 single point of a slab in our DFT code, 4 runs (100 to 108 atoms): 134 to 366 s each on 16 vCPUs (Intel Xeon)."]}